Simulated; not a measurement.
{"material": "Pnnm PtO₂(010) on Ia-3 Dy₂O₃(110)", "family": "junctions of semiconductors and insulators", "design": {"substrate": "Dy2O3", "film": "PtO2", "fit": 1}, "method": "One abrupt interface between two stoichiometric slabs in vacuum, at 0 K, with the film strained to the substrate. Indices are on the axes of each space group's standard setting. Each crystal was relaxed beforehand in r²SCAN+rVV10 in VASP. The learned potential PET-MAD ranked its faces and endings, and with D3 chose the arrangement, and but for magnetic metals and some other magnets set the film's thinning and inner displacements and each slab's far face, which DFT holds as they are. r²SCAN+rVV10 in our DFT code (PAW, 480 eV, dipole correction) relaxed up to 6 Å on each side of the interface, and the same atoms of each slab alone, for up to three pairs of endings. The values are those of the pair with the highest work of separation less the cost of its two cuts, which is the potential's less what the bare slabs gain in DFT. Band edges are those of the unstrained bulk crystals in HSE06, plus any spin–orbit shift from r²SCAN in VASP, lined up by the atoms' potentials in each slab's middle, and followed to the interface along any field there.", "check_against_measurements": {"summary": "The valence offsets were compared with published measurements on 103 pairs, whatever face was measured, and the conduction offsets on 40, many of them derived from measured gaps. They were 0.91 and 0.93 eV off (root mean square). Half of the valence offsets were within 0.38 eV, but 19 missed by over 1 eV, and the worst by 3.9 eV. Sorted afterwards, those with a face that is said to be made neutral by a partly filled plane, or with a warning of a field, did no better than predicting no change, and those with a gap of over 6 eV were about 1.2 eV off. The work and the dipole are unchecked. About a fifth of the library was added after this comparison: most of its magnets, ordered alloys and semimetals, every crystal of over 24 atoms, and those with Pr, Nd or a noble gas.", "properties": {"valence offset": {"bar": "missed, with a mean error in a change of 0.92 eV, against a bar of 0.35 and 1.76 for predicting no change", "least_change_taken_as_resolved": "0.95 eV"}, "conduction offset": {"bar": "missed, with a mean error in a change of 0.70 eV, against a bar of 0.35 and 1.42 for predicting no change", "least_change_taken_as_resolved": "0.95 eV"}}}, "known_limit": "Where our DFT code holds a lanthanide's 4f shell in the core, it uses pslibrary's PAW files with an added f projector. That projector was set by agreement with VASP, so a repeat in VASP isn't wholly independent.", "warnings": ["The 4f electrons of Dy are held in the core, as for a trivalent atom, by pslibrary's PAW files with an added f projector that was set by agreement with VASP.", "Only those faces of Dy₂O₃ that have small cells were tried, so it may have one of lower energy.", "Nothing tests how far the two crystals would react in time, or whether this interface could be grown. Other faces, endings or oxygen contents can give very different values."], "caution": "Some of these results are doubtful; see the notes after them.", "substrate": {"formula": "Dy2O3", "space_group": "Ia-3", "lattice_lengths_A": [10.57, 10.57, 10.57], "face": "(110)", "cells_in_the_ending": 1, "outer_planes_before_relaxing": "DyO₃, Dy₃O₂ at 0.4 Å, O at 0.6 Å, Dy₃O₃ at 2.1 Å", "on_the_relaxed_bare_face": "each element's outermost atom lies at a depth of 0.0 Å for O and 0.2 Å for Dy", "hse06_gap_eV": 5.49, "r2scan_rvv10_gap_without_spin_orbit_coupling_eV": 4.43, "spin_orbit_coupling_included": true, "bare_ionisation_energy_eV": 6.06, "bare_electron_affinity_eV": 0.57}, "film": {"formula": "PtO2", "space_group": "Pnnm", "lattice_lengths_A": [4.501, 4.525, 3.154], "face": "(010)", "cells_in_the_ending": 1, "outer_planes_before_relaxing": "O, Pt at 1.1 Å, O₂ at 2.2 Å (the cut goes through a plane of O₂, and leaves it partly filled, with O)", "on_the_relaxed_bare_face": "each element's outermost atom lies at a depth of 0.0 Å for O and 1.2 Å for Pt", "note": "The lattice lengths are the unstrained crystal's, and the bare levels the strained film's.", "hse06_gap_eV": 2.11, "r2scan_rvv10_gap_without_spin_orbit_coupling_eV": 0.87, "spin_orbit_coupling_included": true, "bare_ionisation_energy_eV": 8.64, "bare_electron_affinity_eV": 6.53}, "fit": "6 cells of PtO₂(010) on 1 of Dy₂O₃(110), with [201] along [1-1-1], in 79.0 Å² and 280 atoms; the film is strained by −3.3% and −4.1% in the plane and +4.6% along its normal", "values": {"valence_offset_eV": -0.25, "conduction_offset_eV": -3.63, "work_of_separation_J_per_m2": 1.06, "shortest_distance_across_A": 1.45, "interface_dipole_eV": 2.33, "alignment": "staggered (type II), with the lower conduction edge in PtO₂ and the higher valence edge in Dy₂O₃"}, "standard_errors": {}, "definitions": {"valence_offset_eV": "The film's valence edge less the substrate's.", "conduction_offset_eV": "The film's conduction edge less the substrate's.", "work_of_separation_J_per_m2": "The energy to part the interface into two relaxed slabs, with the film still strained.", "shortest_distance_across_A": "The shortest distance between an atom of the substrate and one of the film.", "interface_dipole_eV": "How far joining raises the film's levels against the substrate's, from where a common vacuum level puts them."}, "search": ["the learned potential PET-MAD, with D3's dispersion, relaxed 64 placings of 2 pairs of endings, and has a work of separation of 1.00 J/m² for this one", "Dy₂O₃ ends, before relaxing and in one cell of its face, in DyO₃, Dy₃O₂ at 0.4 Å, O at 0.6 Å, Dy₃O₃ at 2.1 Å", "PtO₂ ends, before relaxing and in one cell of its face, in O, Pt at 1.1 Å, O₂ at 2.2 Å (the cut goes through a plane of O₂, and leaves it partly filled, with O)", "the potential has no spin, and was given Y in place of Dy"], "other_endings": ["in the same DFT with Dy₂O₃ ending in Dy₃O₃, DyO₃ at 0.4 Å, DyO₃ at 1.9 Å, Dy₃O₂ at 2.2 Å, which ranks 0.15 J/m² behind: valence offset −0.51 eV, conduction offset −3.89 eV, dipole +2.27 eV and work of separation 0.92 J/m², with a bare ionisation energy of 5.86 eV for Dy₂O₃ and O–Dy nearest across (its joined cell's furthest atom, of O, moved 0.46 Å; less sure, for a field in a slab, next to no gap in the joined cell and states deep in a bare slab's gap)"], "bonding": "shortest distance across 1.45 Å (O–O, the film's atom first); contacts within 1.17 times their covalent radii and 0.7 Å of both atoms' shortest: O–O 1.3 per nm² at 1.45 Å, O–Dy 6.3 per nm² at 2.21–2.71 Å", "structure": {"cell_A": [[9.154, 0.0, 0.0], [-3.051, 8.63, 0.0], [0.0, 0.0, 56.0]], "symbols": "Dy O O O Dy Dy O O O Dy O Dy O O Dy Dy O O Dy O Dy O O O Dy Dy O O O Dy O Dy O O Dy Dy O O Dy O Dy O O O Dy Dy O O O Dy O Dy O O Dy Dy O O Dy O Dy O O O Dy Dy O O O Dy O Dy O O Dy Dy O O Dy O Dy O O O Dy Dy O O O Dy O Dy O O Dy Dy O O Dy O O Pt O O Pt O O Pt O O Pt O O Pt O O Pt O O Pt O O Pt O O Pt O O Pt O O Pt O O Pt O O Pt O O Pt O O Pt O O Pt O O Pt O O Pt O O Pt O O Pt O O Pt O O Pt O O Pt O O Pt O O Pt O O Pt O O Pt O O Pt O O Pt O O Pt O O Pt O O Pt O O Pt O O Pt O O Pt O O Pt O O Pt O O Pt O O Pt O O Pt O O Pt O O Pt O O Pt O O Pt O O Pt O O Pt O O Pt O O Pt O O Pt O O Pt O O Pt O O Pt O O Pt O O Pt O O Pt O O Pt O O Pt O O Pt O O Pt O O Pt O", "substrate_atoms": 100, "positions_from_the_learned_potential_A": [[1.73, 5.12, 6.76], [5.41, 7.99, 6.73], [5.15, 0.82, 6.72], [3.92, 5.13, 6.8], [4.37, 2.92, 6.97], [-1.75, 7.25, 6.98], [6.48, 3.27, 7.12], [2.04, 3.06, 7.05], [-0.43, 5.51, 6.93], [7.3, 1.18, 7.14], [-0.76, 8.54, 8.35], [4.39, 6.59, 8.35], [2.03, 6.39, 8.48], [-0.49, 2.27, 8.64], [-1.5, 4.28, 8.6], [1.5, 8.61, 8.67], [6.59, 6.32, 8.75], [4.01, 2.17, 8.99], [1.68, 2.01, 8.95], [6.78, 0.09, 9.0], [-1.33, 7.39, 10.37], [6.59, 3.24, 10.42], [4.06, 5.6, 10.39], [-0.47, 5.25, 10.5], [1.72, 5.67, 10.6], [7.81, 1.36, 10.58], [2.05, 3.47, 10.66], [0.83, 7.83, 10.74], [0.85, 0.79, 10.75], [4.39, 3.39, 10.82], [3.9, 8.62, 12.13], [7.43, 4.45, 12.21], [-2.32, 6.71, 12.22], [3.78, 1.84, 12.36], [4.58, 6.47, 12.45], [1.53, 2.16, 12.45], [-0.73, 2.48, 12.54], [2.32, 6.24, 12.68], [1.72, 8.49, 12.69], [5.25, 4.32, 12.77], [7.82, 0.94, 14.08], [2.2, 3.51, 14.15], [-0.85, 5.11, 14.16], [1.0, 0.86, 14.24], [-1.72, 7.27, 14.32], [4.38, 2.96, 14.32], [0.47, 7.7, 14.39], [5.11, 7.37, 14.47], [5.63, 1.09, 14.48], [1.33, 5.53, 14.56], [5.38, 4.23, 15.87], [1.33, 2.3, 15.95], [8.16, 2.11, 15.96], [2.58, 6.61, 16.1], [4.58, 0.0, 16.19], [-1.53, 4.32, 16.19], [3.53, 2.02, 16.28], [-2.05, 6.52, 16.42], [4.77, 6.33, 16.43], [0.73, 4.4, 16.51], [4.77, 3.1, 17.81], [0.47, 7.54, 17.89], [1.0, 1.26, 17.9], [5.63, 0.93, 17.98], [7.82, 1.36, 18.06], [1.72, 5.67, 18.06], [5.11, 7.77, 18.13], [6.95, 3.52, 18.21], [3.9, 5.12, 18.22], [-1.72, 7.69, 18.3], [0.83, 4.32, 19.58], [4.37, 0.15, 19.74], [3.8, 2.39, 19.68], [6.83, 6.14, 19.83], [1.53, 2.17, 19.93], [4.58, 6.48, 19.96], [2.33, 6.8, 19.97], [8.42, 1.92, 20.12], [-1.33, 4.17, 20.2], [-0.87, 8.63, 20.21], [1.73, 5.31, 21.58], [5.25, 7.82, 21.64], [5.25, 0.84, 21.67], [4.03, 5.19, 21.69], [4.41, 2.99, 21.85], [-1.74, 7.25, 21.9], [6.61, 3.4, 21.94], [2.09, 3.1, 21.88], [-0.47, 5.38, 21.99], [7.48, 1.24, 22.1], [2.41, 0.01, 23.12], [4.34, 6.61, 23.46], [2.06, 6.55, 23.33], [-0.35, 2.45, 23.36], [-1.42, 4.36, 23.68], [4.64, 0.04, 23.72], [6.46, 6.08, 23.63], [3.94, 2.2, 23.85], [1.75, 1.93, 23.71], [6.89, 0.05, 23.84], [5.53, 8.41, 49.28], [8.39, 1.34, 48.12], [0.19, 0.05, 46.92], [6.79, 0.77, 47.06], [1.72, 0.59, 45.81], [0.7, 1.85, 44.64], [5.26, 8.31, 44.6], [8.35, 1.31, 43.46], [0.25, 0.07, 42.31], [6.86, 0.79, 42.24], [1.74, 0.59, 41.09], [0.68, 1.83, 39.93], [5.26, 8.31, 39.87], [8.35, 1.31, 38.72], [0.25, 0.07, 37.57], [6.86, 0.79, 37.5], [1.74, 0.59, 36.35], [0.68, 1.83, 35.2], [5.26, 8.31, 35.14], [8.35, 1.31, 33.99], [0.25, 0.07, 32.84], [6.86, 0.79, 32.77], [1.73, 0.6, 31.62], [0.67, 1.84, 30.47], [5.27, 8.32, 30.43], [8.32, 1.31, 29.26], [0.18, 0.06, 28.01], [6.75, 0.77, 28.16], [1.85, 0.61, 27.01], [0.96, 1.91, 25.84], [1.46, 6.97, 49.28], [1.27, 8.53, 48.12], [2.23, 7.25, 46.92], [-0.33, 7.96, 47.06], [3.76, 7.78, 45.81], [5.78, 0.41, 44.64], [1.19, 6.87, 44.6], [1.23, 8.51, 43.46], [2.28, 7.27, 42.31], [-0.26, 7.98, 42.24], [3.77, 7.78, 41.09], [5.77, 0.4, 39.93], [1.19, 6.87, 39.87], [1.23, 8.51, 38.72], [2.28, 7.27, 37.57], [-0.26, 7.98, 37.5], [3.77, 7.78, 36.35], [5.77, 0.4, 35.2], [1.19, 6.87, 35.14], [1.23, 8.51, 33.99], [2.28, 7.27, 32.84], [-0.26, 7.98, 32.77], [3.77, 7.79, 31.62], [5.77, 0.41, 30.49], [1.21, 6.88, 30.45], [1.22, 8.5, 29.29], [2.19, 7.23, 28.02], [-0.3, 7.93, 28.19], [3.77, 7.82, 26.94], [5.68, 0.43, 25.91], [7.57, 2.66, 49.28], [7.37, 4.21, 48.12], [-0.82, 2.93, 46.92], [5.78, 3.64, 47.06], [0.71, 3.47, 45.81], [-0.32, 4.72, 44.64], [7.29, 2.56, 44.6], [7.33, 4.19, 43.46], [-0.77, 2.95, 42.31], [5.84, 3.67, 42.24], [0.72, 3.47, 41.09], [-0.33, 4.71, 39.93], [7.29, 2.55, 39.87], [7.33, 4.19, 38.72], [-0.77, 2.95, 37.57], [5.84, 3.67, 37.5], [0.72, 3.47, 36.35], [-0.33, 4.71, 35.2], [7.29, 2.55, 35.14], [7.33, 4.19, 33.99], [-0.77, 2.95, 32.84], [5.84, 3.67, 32.77], [0.72, 3.47, 31.63], [-0.33, 4.72, 30.48], [7.31, 2.57, 30.44], [7.33, 4.2, 29.27], [-0.86, 2.92, 28.02], [5.81, 3.67, 28.15], [0.77, 3.5, 26.97], [-0.18, 4.77, 25.76], [3.5, 1.22, 49.28], [3.3, 2.77, 48.12], [4.26, 1.49, 46.92], [1.71, 2.21, 47.06], [5.79, 2.03, 45.81], [4.76, 3.29, 44.64], [3.22, 1.12, 44.6], [3.26, 2.75, 43.46], [4.32, 1.51, 42.31], [1.78, 2.23, 42.24], [5.8, 2.03, 41.09], [4.75, 3.27, 39.93], [3.22, 1.11, 39.87], [3.26, 2.75, 38.72], [4.32, 1.51, 37.57], [1.78, 2.23, 37.5], [5.8, 2.03, 36.35], [4.75, 3.27, 35.2], [3.22, 1.11, 35.14], [3.26, 2.75, 33.99], [4.32, 1.51, 32.84], [1.78, 2.23, 32.77], [5.81, 2.04, 31.63], [4.76, 3.29, 30.47], [3.24, 1.14, 30.45], [3.25, 2.77, 29.28], [4.24, 1.49, 28.05], [1.71, 2.23, 28.18], [5.84, 2.09, 26.95], [5.37, 3.5, 25.71], [6.55, 5.54, 49.28], [6.36, 7.09, 48.12], [-1.84, 5.81, 46.92], [4.76, 6.52, 47.06], [-0.31, 6.35, 45.81], [-1.34, 7.6, 44.64], [6.28, 5.43, 44.6], [6.31, 7.07, 43.46], [-1.78, 5.83, 42.31], [4.83, 6.55, 42.24], [-0.3, 6.35, 41.09], [-1.35, 7.59, 39.93], [6.27, 5.43, 39.87], [6.31, 7.07, 38.72], [-1.78, 5.83, 37.57], [4.83, 6.55, 37.5], [-0.3, 6.35, 36.35], [-1.35, 7.59, 35.2], [6.27, 5.43, 35.14], [6.31, 7.07, 33.99], [-1.78, 5.83, 32.84], [4.83, 6.55, 32.77], [-0.3, 6.35, 31.63], [-1.36, 7.6, 30.48], [6.29, 5.46, 30.43], [6.3, 7.08, 29.25], [-1.85, 5.8, 28.02], [4.76, 6.56, 28.12], [-0.23, 6.38, 26.95], [-0.84, 7.78, 25.77], [2.48, 4.1, 49.28], [2.29, 5.65, 48.12], [3.24, 4.37, 46.92], [0.69, 5.08, 47.06], [4.78, 4.91, 45.81], [3.75, 6.16, 44.64], [2.21, 4.0, 44.6], [2.24, 5.63, 43.46], [3.3, 4.39, 42.31], [0.76, 5.11, 42.24], [4.79, 4.91, 41.09], [3.73, 6.15, 39.93], [2.21, 3.99, 39.87], [2.24, 5.63, 38.72], [3.3, 4.39, 37.57], [0.76, 5.11, 37.5], [4.79, 4.91, 36.35], [3.73, 6.15, 35.2], [2.21, 3.99, 35.14], [2.24, 5.63, 33.99], [3.3, 4.39, 32.84], [0.76, 5.11, 32.77], [4.79, 4.92, 31.62], [3.74, 6.16, 30.46], [2.23, 4.01, 30.45], [2.23, 5.62, 29.26], [3.24, 4.37, 28.0], [0.68, 5.07, 28.16], [4.9, 4.96, 26.93], [3.96, 6.24, 25.77]], "relaxed_positions_A": [[1.73, 5.12, 6.76], [5.41, 7.99, 6.73], [5.15, 0.82, 6.72], [3.92, 5.13, 6.8], [4.37, 2.92, 6.97], [-1.75, 7.25, 6.98], [6.48, 3.27, 7.12], [2.04, 3.06, 7.05], [-0.43, 5.51, 6.93], [7.3, 1.18, 7.14], [-0.76, 8.54, 8.35], [4.39, 6.59, 8.35], [2.03, 6.39, 8.48], [-0.49, 2.27, 8.64], [-1.5, 4.28, 8.6], [1.5, 8.61, 8.67], [6.59, 6.32, 8.75], [4.01, 2.17, 8.99], [1.68, 2.01, 8.95], [6.78, 0.09, 9.0], [-1.33, 7.39, 10.37], [6.59, 3.24, 10.42], [4.06, 5.6, 10.39], [-0.47, 5.25, 10.5], [1.72, 5.67, 10.6], [7.81, 1.36, 10.58], [2.05, 3.47, 10.66], [0.83, 7.83, 10.74], [0.85, 0.79, 10.75], [4.39, 3.39, 10.82], [3.9, 8.62, 12.13], [7.43, 4.45, 12.21], [-2.32, 6.71, 12.22], [3.78, 1.84, 12.36], [4.58, 6.47, 12.45], [1.53, 2.16, 12.45], [-0.73, 2.48, 12.54], [2.32, 6.24, 12.68], [1.72, 8.49, 12.69], [5.25, 4.32, 12.77], [7.82, 0.94, 14.08], [2.2, 3.51, 14.15], [-0.85, 5.11, 14.16], [1.0, 0.86, 14.24], [-1.72, 7.27, 14.32], [4.38, 2.96, 14.32], [0.47, 7.7, 14.39], [5.11, 7.37, 14.47], [5.63, 1.09, 14.48], [1.33, 5.53, 14.56], [5.38, 4.23, 15.87], [1.33, 2.3, 15.95], [8.16, 2.11, 15.96], [2.58, 6.61, 16.1], [4.58, 0.0, 16.19], [-1.53, 4.32, 16.19], [3.53, 2.02, 16.28], [-2.05, 6.52, 16.42], [4.77, 6.33, 16.43], [0.73, 4.4, 16.51], [4.77, 3.1, 17.81], [0.47, 7.54, 17.89], [1.0, 1.26, 17.9], [5.63, 0.93, 17.98], [7.82, 1.36, 18.06], [1.72, 5.67, 18.06], [5.11, 7.77, 18.13], [6.95, 3.52, 18.21], [3.9, 5.12, 18.22], [-1.72, 7.69, 18.3], [0.81, 4.32, 19.59], [4.35, 0.14, 19.71], [3.8, 2.38, 19.72], [6.8, 6.15, 19.85], [1.54, 2.16, 19.89], [4.56, 6.48, 19.91], [2.32, 6.8, 19.99], [8.41, 1.92, 20.16], [-1.34, 4.18, 20.18], [-0.89, 8.63, 20.2], [1.7, 5.3, 21.55], [5.15, 7.83, 21.72], [5.22, 0.78, 21.74], [4.02, 5.15, 21.67], [4.37, 2.95, 21.86], [-1.79, 7.19, 21.84], [6.57, 3.39, 21.92], [2.07, 3.12, 21.86], [-0.49, 5.36, 22.0], [7.43, 1.28, 22.03], [2.33, 0.02, 23.01], [4.34, 6.54, 23.34], [2.09, 6.58, 23.31], [-0.46, 2.37, 23.39], [-1.47, 4.31, 23.69], [4.4, -0.03, 23.66], [6.45, 6.07, 23.57], [3.87, 2.15, 23.9], [1.68, 1.93, 23.6], [6.84, 0.15, 24.17], [5.96, 8.37, 49.09], [8.81, 1.29, 47.93], [0.62, 0.01, 46.73], [7.22, 0.72, 46.87], [2.15, 0.55, 45.62], [1.12, 1.8, 44.45], [5.68, 8.27, 44.41], [8.77, 1.27, 43.27], [0.67, 0.03, 42.12], [7.29, 0.75, 42.05], [2.16, 0.55, 40.9], [1.11, 1.79, 39.75], [5.68, 8.26, 39.68], [8.77, 1.27, 38.53], [0.67, 0.03, 37.38], [7.29, 0.75, 37.31], [2.16, 0.55, 36.16], [1.11, 1.79, 35.01], [5.68, 8.26, 34.95], [8.77, 1.27, 33.8], [0.67, 0.03, 32.65], [7.29, 0.75, 32.58], [2.16, 0.56, 31.44], [1.09, 1.79, 30.31], [5.69, 8.26, 30.21], [8.75, 1.24, 29.06], [0.61, -0.02, 27.83], [7.22, 0.71, 27.87], [2.28, 0.6, 26.82], [1.16, 1.82, 25.75], [1.89, 6.93, 49.09], [1.69, 8.48, 47.93], [2.65, 7.2, 46.73], [0.1, 7.92, 46.87], [4.18, 7.74, 45.62], [6.21, 0.37, 44.45], [1.61, 6.83, 44.41], [1.65, 8.46, 43.27], [2.71, 7.22, 42.12], [0.17, 7.94, 42.05], [4.19, 7.74, 40.9], [6.19, 0.35, 39.75], [1.61, 6.82, 39.68], [1.65, 8.46, 38.53], [2.71, 7.22, 37.38], [0.17, 7.94, 37.31], [4.19, 7.74, 36.16], [6.19, 0.35, 35.01], [1.61, 6.82, 34.95], [1.65, 8.46, 33.8], [2.71, 7.22, 32.65], [0.17, 7.94, 32.58], [4.2, 7.75, 31.44], [6.21, 0.37, 30.29], [1.64, 6.84, 30.25], [1.65, 8.47, 29.09], [2.63, 7.22, 27.88], [0.14, 7.91, 27.98], [4.24, 7.69, 26.75], [6.25, 0.3, 25.48], [7.99, 2.62, 49.09], [7.8, 4.17, 47.93], [-0.4, 2.89, 46.73], [6.2, 3.6, 46.87], [1.13, 3.43, 45.62], [0.1, 4.68, 44.45], [7.72, 2.51, 44.41], [7.75, 4.15, 43.27], [-0.34, 2.91, 42.12], [6.27, 3.63, 42.05], [1.14, 3.43, 40.9], [0.09, 4.67, 39.75], [7.72, 2.51, 39.68], [7.75, 4.15, 38.53], [-0.34, 2.91, 37.38], [6.27, 3.63, 37.31], [1.14, 3.43, 36.16], [0.09, 4.67, 35.01], [7.72, 2.51, 34.95], [7.75, 4.15, 33.8], [-0.34, 2.91, 32.65], [6.27, 3.63, 32.58], [1.15, 3.43, 31.44], [0.08, 4.68, 30.32], [7.73, 2.5, 30.22], [7.76, 4.13, 29.07], [-0.41, 2.87, 27.88], [6.3, 3.54, 27.86], [1.14, 3.47, 26.8], [0.21, 4.72, 25.57], [3.92, 1.18, 49.09], [3.73, 2.73, 47.93], [4.69, 1.45, 46.73], [2.13, 2.16, 46.87], [6.22, 1.99, 45.62], [5.19, 3.24, 44.45], [3.65, 1.08, 44.41], [3.68, 2.71, 43.27], [4.74, 1.47, 42.12], [2.2, 2.19, 42.05], [6.23, 1.99, 40.9], [5.18, 3.23, 39.75], [3.65, 1.07, 39.68], [3.68, 2.71, 38.53], [4.74, 1.47, 37.38], [2.2, 2.19, 37.31], [6.23, 1.99, 36.16], [5.18, 3.23, 35.01], [3.65, 1.07, 34.95], [3.68, 2.71, 33.8], [4.74, 1.47, 32.65], [2.2, 2.19, 32.58], [6.24, 2.0, 31.43], [5.2, 3.24, 30.27], [3.66, 1.09, 30.24], [3.67, 2.71, 29.08], [4.66, 1.43, 27.87], [2.1, 2.19, 28.01], [6.49, 2.05, 26.58], [5.96, 3.53, 25.39], [6.97, 5.49, 49.09], [6.78, 7.05, 47.93], [-1.42, 5.77, 46.73], [5.18, 6.48, 46.87], [0.11, 6.3, 45.62], [-0.91, 7.56, 44.45], [6.7, 5.39, 44.41], [6.74, 7.02, 43.27], [-1.36, 5.78, 42.12], [5.25, 6.5, 42.05], [0.13, 6.3, 40.9], [-0.93, 7.54, 39.75], [6.7, 5.39, 39.68], [6.74, 7.02, 38.53], [-1.36, 5.78, 37.38], [5.25, 6.5, 37.31], [0.13, 6.3, 36.16], [-0.93, 7.54, 35.01], [6.7, 5.39, 34.95], [6.74, 7.02, 33.8], [-1.36, 5.78, 32.65], [5.25, 6.5, 32.58], [0.14, 6.31, 31.44], [-0.93, 7.55, 30.3], [6.72, 5.39, 30.22], [6.74, 7.01, 29.06], [-1.39, 5.74, 27.87], [5.2, 6.43, 27.94], [0.21, 6.35, 26.75], [-0.39, 7.76, 25.56], [2.91, 4.05, 49.09], [2.71, 5.61, 47.93], [3.67, 4.33, 46.73], [1.12, 5.04, 46.87], [5.2, 4.86, 45.62], [4.17, 6.12, 44.45], [2.63, 3.95, 44.41], [2.67, 5.59, 43.27], [3.73, 4.35, 42.12], [1.18, 5.06, 42.05], [5.21, 4.86, 40.9], [4.16, 6.11, 39.75], [2.63, 3.95, 39.68], [2.67, 5.59, 38.53], [3.73, 4.35, 37.38], [1.18, 5.06, 37.31], [5.21, 4.86, 36.16], [4.16, 6.11, 35.01], [2.63, 3.95, 34.95], [2.67, 5.59, 33.8], [3.73, 4.35, 32.65], [1.18, 5.06, 32.58], [5.22, 4.87, 31.43], [4.17, 6.12, 30.29], [2.64, 3.97, 30.24], [2.66, 5.59, 29.08], [3.68, 4.33, 27.87], [1.1, 5.06, 27.98], [5.38, 4.84, 26.69], [4.39, 6.15, 25.59]], "largest_force_eV_per_A": 0.067}, "notes_on_the_results": {"warnings": ["Alone, the slab of PtO₂ has states deep in its gap, as a face that isn't fully reconstructed does. Its bare levels, the dipole and the work may therefore be far from a real surface's, and so may the line-up where the crystals hardly bond.", "The joined cell has next to no gap in r²SCAN, so the offsets depend on how the states there are filled."]}, "run_times": ["structure search with the learned potential PET-MAD and D3 (280 atoms): 1,579 s on 16 vCPUs (AMD EPYC).", "r²SCAN+rVV10 potentials and edges of a bulk crystal in our DFT code, 2 runs (6 to 40 atoms): 5 to 9 s each on 16 vCPUs (AMD EPYC).", "HSE06 band edges of a bulk crystal in our DFT code (40 atoms): 116 s on 60 vCPUs (AMD EPYC).", "HSE06 band edges of a bulk crystal in our DFT code (6 atoms): 6 s on 16 vCPUs (AMD EPYC).", "r²SCAN+rVV10 relaxation of a slab in our DFT code, 8 runs (100 to 280 atoms): 83 to 3,853 s each on 16 vCPUs (Intel Xeon).", "r²SCAN+rVV10 single point of a slab in our DFT code, 2 runs (280 atoms): 424 to 1,034 s each on 60 vCPUs (Intel Xeon).", "r²SCAN+rVV10 single point of a slab in our DFT code, 3 runs (100 to 180 atoms): 155 to 426 s each on 16 vCPUs (Intel Xeon)."]}